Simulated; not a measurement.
{"material": "C2/m Nb₂Se(001) on P6₃/mmc SrAgP(10-12)", "family": "metals on semiconductors and insulators", "design": {"substrate": "SrAgP", "film": "Nb2Se", "fit": 1}, "method": "One abrupt interface between two stoichiometric slabs in vacuum, at 0 K, with the film strained to the substrate. Indices are on the axes of each space group's standard setting. Each crystal was relaxed beforehand in r²SCAN+rVV10 in VASP. The learned potential PET-MAD ranked its faces and endings, and with D3 chose the arrangement, and but for magnetic metals and some other magnets set the film's thinning and inner displacements and each slab's far face, which DFT holds as they are. r²SCAN+rVV10 in our DFT code (PAW, 480 eV, dipole correction) relaxed up to 6 Å on each side of the interface, and the same atoms of each slab alone, for up to three pairs of endings. The values are those of the pair with the highest work of separation less the cost of its two cuts, which is the potential's less what the bare slabs gain in DFT. Band edges are those of the unstrained bulk crystals in HSE06, plus any spin–orbit shift from r²SCAN in VASP, lined up by the atoms' potentials in each slab's middle, and followed to the interface along any field there.", "check_against_measurements": {"summary": "The barriers were compared with published measurements on 249 pairs, whatever face was measured and with a pair's two barriers related by its measured gap, and were 0.45 eV off for electrons and 0.53 for holes (root mean square), with the largest misses on wide gaps. Their differences between two substrates under one metal beat predicting none, though for electrons only narrowly without the gaps of over 5 eV, but those between two metals on one substrate didn't: they were 0.44 eV off against 0.38, though 70% of those measured at 0.2 eV or more had the right sign. The works were compared with those of 62 pairs, mostly from liquid drops on ceramics or glass and then raised by 28% (the median by which the solid metals' calculated surface energies exceed their liquids' measured surface tensions), and were 0.76 J/m² too high on average, most of all on nitrides, SiC and diamond, and their differences were worse than predicting none (1.04 against 0.54 J/m²). The dipole is unchecked. Where two metals' barriers were calculated to differ by 0.65 eV or more, the measured difference was typically a third of that, so a ranking of metals is the calculation's, and may not hold in real contacts. The 25 electron barriers that were calculated at 0.6 eV or less, with 1.5 eV or more for holes, were 0.5 eV too low on average. About a fifth of the library was added after this comparison: most of its magnets, ordered alloys and semimetals, every crystal of over 24 atoms, and those with Pr, Nd or a noble gas. Eleven electron barriers with those metals, seven of them Cr's, were then 0.77 eV off, or 0.43 without Cr on BN, which was 2.2 eV too low. Three more were stopped unfinished.", "properties": {"electron barrier": {"bar": "missed, with an error in a change of substrate of 0.63 eV, against a bar of 0.40 and 1.31 for predicting no change", "least_change_taken_as_resolved": "0.65 eV"}, "hole barrier": {"bar": "missed, with an error in a change of substrate of 0.80 eV, against a bar of 0.40 and 1.71 for predicting no change", "least_change_taken_as_resolved": "0.8 eV"}}, "failed": {"a barrier's change between two metals on one substrate": "an error of 0.44 eV, against a bar of 0.40 and 0.38 for predicting no change", "work of separation": "an error in a change of 1.04 J/m², against a bar of 0.45 and 0.54 for predicting no change"}}, "known_limit": "Against measurements of liquid metals on crystals with a gap, this method's works of separation did worse than predicting no change. They are those of ideal, clean faces, and can be many times the measured ones, above all on diamond, SiC and nitrides.", "warnings": ["Nothing tests how far the two crystals would react in time, or whether this interface could be grown. Other faces, endings or oxygen contents can give very different values."], "caution": "Some of these results are doubtful; see the notes after them.", "substrate": {"formula": "SrAgP", "space_group": "P6_3/mmc", "lattice_lengths_A": [4.394, 4.394, 8.251], "face": "(10-12)", "cells_in_the_ending": 1, "outer_planes_before_relaxing": "AgP, Sr₂ at 0.5 Å, AgP at 0.9 Å, AgP at 2.8 Å", "on_the_relaxed_bare_face": "each element's outermost atom lies at a depth of 0.0 Å for Ag, 0.1 Å for P and 0.2 Å for Sr", "hse06_gap_eV": 0.94, "r2scan_rvv10_gap_without_spin_orbit_coupling_eV": 0.6, "spin_orbit_coupling_included": true, "bare_ionisation_energy_eV": 3.3, "bare_electron_affinity_eV": 2.36}, "film": {"formula": "Nb2Se", "space_group": "C2/m", "lattice_lengths_A": [13.995, 3.426, 9.312], "face": "(001)", "cells_in_the_ending": 1, "outer_planes_before_relaxing": "NbSe, Se at 0.6 Å, Nb₂ at 2.3 Å, Nb at 2.6 Å", "on_the_relaxed_bare_face": "each element's outermost atom lies at a depth of 0.0 Å for Se and 0.2 Å for Nb", "note": "The lattice lengths are the unstrained crystal's, and the bare levels the strained film's.", "bare_work_function_eV": 3.67}, "fit": "4 cells of Nb₂Se(001) on 2 of SrAgP(10-12), with [130] along [1-210], in 98.6 Å² and 192 atoms; the film is strained by +4.1% and −1.2% in the plane and −1.1% along its normal", "values": {"electron_barrier_eV": 1.03, "hole_barrier_eV": -0.08, "work_of_separation_J_per_m2": 1.04, "shortest_distance_across_A": 2.68, "interface_dipole_eV": 0.28}, "standard_errors": {"electron_barrier_eV": 0.2, "hole_barrier_eV": 0.2, "interface_dipole_eV": 0.2}, "definitions": {"electron_barrier_eV": "The substrate's conduction edge less the Fermi level.", "hole_barrier_eV": "The Fermi level less the substrate's valence edge.", "work_of_separation_J_per_m2": "The energy to part the interface into two relaxed slabs, with the film still strained.", "shortest_distance_across_A": "The shortest distance between an atom of the substrate and one of the film.", "interface_dipole_eV": "How far joining raises the film's levels against the substrate's, from where a common vacuum level puts them.", "standard_errors": "Rough allowances for tied endings, a field in a slab, charge in r²SCAN's bands or a semimetal's gap on the k-mesh. They aren't statistical, and leave out the method's own error."}, "search": ["the learned potential PET-MAD, with D3's dispersion, relaxed 32 placings, and has a work of separation of 1.19 J/m² for this one", "SrAgP ends, before relaxing and in one cell of its face, in AgP, Sr₂ at 0.5 Å, AgP at 0.9 Å, AgP at 2.8 Å", "Nb₂Se ends, before relaxing and in one cell of its face, in NbSe, Se at 0.6 Å, Nb₂ at 2.3 Å, Nb at 2.6 Å"], "other_endings": [], "bonding": "shortest distance across 2.68 Å (Nb–P, the film's atom first); contacts within 1.17 times their covalent radii and 0.7 Å of both atoms' shortest: Nb–P 3.0 per nm² at 2.68–3.05 Å, Se–Ag 3.0 per nm² at 2.84–3.09 Å, Nb–Ag 3.0 per nm² at 2.97–3.35 Å, Se–Sr 7.1 per nm² at 3.08–3.49 Å, Nb–Sr 3.0 per nm² at 3.35–3.68 Å", "structure": {"cell_A": [[8.788, 0.0, 0.0], [0.0, 11.225, 0.0], [0.0, 0.0, 51.84]], "symbols": "Ag P Sr Sr Ag P Ag P Sr Sr Ag P Ag P Sr Sr Ag P Ag P Sr Sr Ag P Ag P Sr Sr Ag P Ag P Sr Sr Ag P Ag P Sr Sr Ag P Ag P Sr Sr Ag P Ag P Sr Sr Ag P Ag P Sr Sr Ag P Ag P Sr Sr Ag P Ag P Sr Sr Ag P Ag P Sr Sr Ag P Ag P Sr Sr Ag P Ag P Sr Sr Ag P Ag P Sr Sr Ag P Nb Se Se Nb Nb Nb Nb Nb Nb Se Se Nb Nb Se Se Nb Nb Nb Nb Nb Nb Se Se Nb Nb Se Se Nb Nb Nb Nb Nb Nb Se Se Nb Nb Se Se Nb Nb Nb Nb Nb Nb Se Se Nb Nb Se Se Nb Nb Nb Nb Nb Nb Se Se Nb Nb Se Se Nb Nb Nb Nb Nb Nb Se Se Nb Nb Se Se Nb Nb Nb Nb Nb Nb Se Se Nb Nb Se Se Nb Nb Nb Nb Nb Nb Se Se Nb", "substrate_atoms": 96, "positions_from_the_learned_potential_A": [[2.2, 1.33, 6.67], [4.4, 6.69, 6.69], [2.2, 4.59, 6.84], [4.39, 9.91, 7.08], [2.2, 7.66, 7.32], [0.0, 1.97, 7.31], [4.4, 3.76, 9.18], [2.2, 9.41, 9.27], [4.39, 6.97, 9.74], [2.2, 1.39, 9.8], [0.0, 10.21, 10.24], [2.2, 4.55, 10.21], [2.2, 6.31, 12.07], [4.39, 0.7, 12.07], [2.2, 9.55, 12.54], [4.39, 3.94, 12.54], [2.2, 1.56, 13.0], [0.0, 7.17, 13.0], [4.39, 8.89, 14.87], [2.2, 3.28, 14.87], [4.39, 0.91, 15.33], [2.2, 6.52, 15.33], [0.0, 4.14, 15.8], [2.2, 9.75, 15.8], [2.2, 0.25, 17.66], [4.39, 5.86, 17.66], [2.2, 3.49, 18.13], [4.39, 9.1, 18.13], [2.2, 6.72, 18.6], [0.0, 1.11, 18.6], [4.39, 2.83, 20.46], [2.2, 8.44, 20.46], [4.39, 6.07, 20.93], [2.2, 0.45, 20.93], [0.0, 9.3, 21.39], [2.2, 3.69, 21.39], [2.21, 5.35, 23.27], [4.39, 11.07, 23.21], [2.19, 8.62, 23.76], [4.45, 3.01, 23.71], [2.22, 0.64, 24.18], [8.79, 6.22, 24.2], [4.33, 8.0, 26.23], [2.33, 2.54, 25.81], [8.74, 11.1, 26.45], [2.2, 5.56, 26.44], [0.2, 2.98, 26.92], [2.08, 8.79, 27.01], [6.59, 1.33, 6.67], [0.0, 6.69, 6.69], [6.59, 4.59, 6.84], [8.79, 9.91, 7.08], [6.59, 7.66, 7.32], [4.4, 1.97, 7.31], [0.0, 3.76, 9.18], [6.59, 9.41, 9.27], [8.79, 6.97, 9.74], [6.59, 1.39, 9.8], [4.4, 10.21, 10.24], [6.59, 4.55, 10.21], [6.59, 6.31, 12.07], [8.79, 0.7, 12.07], [6.59, 9.55, 12.54], [8.79, 3.94, 12.54], [6.59, 1.56, 13.0], [4.39, 7.17, 13.0], [8.79, 8.89, 14.87], [6.59, 3.28, 14.87], [8.79, 0.91, 15.33], [6.59, 6.52, 15.33], [4.39, 4.14, 15.8], [6.59, 9.75, 15.8], [6.59, 0.25, 17.66], [8.79, 5.86, 17.66], [6.59, 3.49, 18.13], [8.79, 9.1, 18.13], [6.59, 6.72, 18.6], [4.39, 1.11, 18.6], [8.79, 2.83, 20.46], [6.59, 8.44, 20.46], [8.79, 6.07, 20.93], [6.59, 0.45, 20.93], [4.39, 9.3, 21.39], [6.59, 3.69, 21.39], [6.58, 5.4, 23.26], [0.02, 11.06, 23.22], [6.55, 8.62, 23.64], [8.78, 3.0, 23.72], [6.57, 0.56, 24.31], [4.37, 6.28, 24.2], [8.71, 7.96, 26.09], [6.69, 2.27, 26.32], [4.39, 11.2, 26.66], [6.59, 5.7, 26.46], [4.44, 3.2, 26.96], [6.54, 9.07, 26.51], [6.62, 3.3, 44.93], [6.18, 0.7, 45.17], [0.48, 3.1, 44.74], [4.48, 1.65, 43.16], [7.48, 1.72, 42.92], [8.19, 4.51, 42.74], [5.65, 0.32, 40.84], [6.31, 3.08, 40.67], [0.51, 3.1, 40.46], [4.56, 1.71, 38.89], [7.66, 4.12, 38.49], [7.2, 1.5, 38.35], [6.94, 3.52, 36.03], [6.49, 0.91, 35.9], [0.8, 3.32, 35.5], [4.83, 1.93, 33.92], [7.83, 1.95, 33.71], [8.5, 4.72, 33.54], [5.98, 0.47, 31.56], [6.66, 3.26, 31.48], [0.85, 3.35, 31.2], [4.75, 1.92, 29.62], [8.0, 4.39, 29.2], [7.35, 1.84, 29.25], [4.43, 6.11, 44.93], [3.98, 3.51, 45.17], [7.07, 5.9, 44.74], [2.28, 4.46, 43.16], [5.29, 4.53, 42.92], [6.0, 7.32, 42.74], [3.45, 3.12, 40.84], [4.11, 5.88, 40.67], [7.11, 5.91, 40.46], [2.36, 4.51, 38.89], [5.46, 6.92, 38.49], [5.01, 4.31, 38.35], [4.74, 6.33, 36.03], [4.29, 3.72, 35.9], [7.39, 6.13, 35.5], [2.63, 4.73, 33.92], [5.63, 4.75, 33.71], [6.31, 7.53, 33.56], [3.74, 3.38, 31.62], [4.44, 6.13, 31.49], [7.46, 6.18, 31.26], [2.7, 4.83, 29.57], [5.71, 7.09, 29.26], [5.36, 4.45, 29.44], [2.23, 8.92, 44.93], [1.78, 6.32, 45.17], [4.87, 8.71, 44.74], [0.09, 7.27, 43.16], [3.09, 7.33, 42.92], [3.8, 10.13, 42.74], [1.26, 5.93, 40.84], [1.92, 8.69, 40.67], [4.91, 8.71, 40.46], [0.17, 7.32, 38.89], [3.26, 9.73, 38.49], [2.81, 7.12, 38.35], [2.55, 9.13, 36.03], [2.09, 6.52, 35.9], [5.19, 8.93, 35.5], [0.44, 7.54, 33.92], [3.43, 7.56, 33.71], [4.11, 10.35, 33.56], [1.58, 6.14, 31.61], [2.3, 8.91, 31.49], [5.35, 8.9, 31.29], [0.43, 7.48, 29.62], [3.83, 10.03, 29.44], [3.05, 7.55, 29.24], [0.03, 0.5, 44.93], [8.37, 9.12, 45.17], [2.67, 0.29, 44.74], [6.68, 10.07, 43.16], [0.89, 10.14, 42.92], [1.6, 1.71, 42.74], [7.85, 8.74, 40.84], [8.51, 0.27, 40.67], [2.71, 0.29, 40.46], [6.76, 10.13, 38.89], [1.07, 1.31, 38.49], [0.61, 9.92, 38.35], [0.35, 0.71, 36.03], [8.68, 9.33, 35.9], [2.99, 0.51, 35.5], [7.03, 10.35, 33.92], [1.24, 10.37, 33.71], [1.9, 1.92, 33.55], [8.21, 8.97, 31.6], [0.04, 0.52, 31.45], [3.01, 0.59, 31.29], [7.29, 10.4, 29.53], [1.29, 1.42, 29.21], [1.22, 9.94, 29.29]], "relaxed_positions_A": [[2.2, 1.33, 6.67], [4.4, 6.69, 6.69], [2.2, 4.59, 6.84], [4.39, 9.91, 7.08], [2.2, 7.66, 7.32], [0.0, 1.97, 7.31], [4.4, 3.76, 9.18], [2.2, 9.41, 9.27], [4.39, 6.97, 9.74], [2.2, 1.39, 9.8], [0.0, 10.21, 10.24], [2.2, 4.55, 10.21], [2.2, 6.31, 12.07], [4.39, 0.7, 12.07], [2.2, 9.55, 12.54], [4.39, 3.94, 12.54], [2.2, 1.56, 13.0], [0.0, 7.17, 13.0], [4.39, 8.89, 14.87], [2.2, 3.28, 14.87], [4.39, 0.91, 15.33], [2.2, 6.52, 15.33], [0.0, 4.14, 15.8], [2.2, 9.75, 15.8], [2.2, 0.25, 17.66], [4.39, 5.86, 17.66], [2.2, 3.49, 18.13], [4.39, 9.1, 18.13], [2.2, 6.72, 18.6], [0.0, 1.11, 18.6], [4.39, 2.83, 20.46], [2.2, 8.44, 20.46], [4.39, 6.07, 20.93], [2.2, 0.45, 20.93], [0.0, 9.3, 21.39], [2.2, 3.69, 21.39], [2.2, 5.36, 23.26], [4.38, 11.08, 23.22], [2.2, 8.62, 23.75], [4.42, 3.01, 23.68], [2.19, 0.62, 24.19], [8.78, 6.23, 24.2], [4.33, 7.97, 26.24], [2.26, 2.55, 25.8], [8.73, 11.11, 26.49], [2.16, 5.58, 26.42], [0.16, 2.98, 26.91], [2.08, 8.8, 26.99], [6.59, 1.33, 6.67], [0.0, 6.69, 6.69], [6.59, 4.59, 6.84], [8.79, 9.91, 7.08], [6.59, 7.66, 7.32], [4.4, 1.97, 7.31], [0.0, 3.76, 9.18], [6.59, 9.41, 9.27], [8.79, 6.97, 9.74], [6.59, 1.39, 9.8], [4.4, 10.21, 10.24], [6.59, 4.55, 10.21], [6.59, 6.31, 12.07], [8.79, 0.7, 12.07], [6.59, 9.55, 12.54], [8.79, 3.94, 12.54], [6.59, 1.56, 13.0], [4.39, 7.17, 13.0], [8.79, 8.89, 14.87], [6.59, 3.28, 14.87], [8.79, 0.91, 15.33], [6.59, 6.52, 15.33], [4.39, 4.14, 15.8], [6.59, 9.75, 15.8], [6.59, 0.25, 17.66], [8.79, 5.86, 17.66], [6.59, 3.49, 18.13], [8.79, 9.1, 18.13], [6.59, 6.72, 18.6], [4.39, 1.11, 18.6], [8.79, 2.83, 20.46], [6.59, 8.44, 20.46], [8.79, 6.07, 20.93], [6.59, 0.45, 20.93], [4.39, 9.3, 21.39], [6.59, 3.69, 21.39], [6.57, 5.39, 23.27], [-0.02, 11.08, 23.24], [6.53, 8.61, 23.64], [8.76, 3.0, 23.7], [6.54, 0.55, 24.36], [4.37, 6.26, 24.22], [8.7, 7.99, 26.06], [6.62, 2.34, 26.41], [4.34, 11.18, 26.69], [6.61, 5.71, 26.48], [4.36, 3.18, 26.9], [6.53, 9.11, 26.52], [6.66, 3.25, 44.96], [6.21, 0.65, 45.21], [0.52, 3.04, 44.77], [4.52, 1.6, 43.19], [7.52, 1.67, 42.95], [8.23, 4.46, 42.77], [5.69, 0.27, 40.88], [6.35, 3.02, 40.7], [0.55, 3.05, 40.49], [4.6, 1.65, 38.92], [7.7, 4.06, 38.52], [7.24, 1.45, 38.39], [6.98, 3.47, 36.06], [6.52, 0.86, 35.93], [0.83, 3.27, 35.53], [4.87, 1.87, 33.96], [7.87, 1.89, 33.74], [8.54, 4.68, 33.55], [6.06, 0.45, 31.6], [6.74, 3.24, 31.54], [0.96, 3.28, 31.27], [4.77, 1.79, 29.62], [8.09, 4.34, 29.25], [7.4, 1.84, 29.31], [4.46, 6.06, 44.96], [4.02, 3.46, 45.21], [7.11, 5.85, 44.77], [2.32, 4.41, 43.19], [5.32, 4.47, 42.95], [6.04, 7.27, 42.77], [3.49, 3.07, 40.88], [4.15, 5.83, 40.7], [7.14, 5.85, 40.49], [2.4, 4.46, 38.92], [5.5, 6.87, 38.52], [5.05, 4.26, 38.39], [4.78, 6.27, 36.06], [4.33, 3.66, 35.93], [7.42, 6.07, 35.53], [2.67, 4.68, 33.96], [5.67, 4.7, 33.74], [6.32, 7.47, 33.58], [3.82, 3.31, 31.63], [4.52, 6.04, 31.52], [7.48, 6.13, 31.32], [2.79, 4.77, 29.6], [5.69, 6.98, 29.24], [5.5, 4.28, 29.42], [2.27, 8.86, 44.96], [1.82, 6.26, 45.21], [4.91, 8.66, 44.77], [0.12, 7.21, 43.19], [3.13, 7.28, 42.95], [3.84, 10.07, 42.77], [1.29, 5.88, 40.88], [1.96, 8.64, 40.7], [4.95, 8.66, 40.49], [0.2, 7.27, 38.92], [3.3, 9.68, 38.52], [2.85, 7.06, 38.39], [2.59, 9.08, 36.06], [2.13, 6.47, 35.93], [5.23, 8.88, 35.53], [0.47, 7.49, 33.96], [3.47, 7.51, 33.74], [4.14, 10.29, 33.55], [1.65, 6.07, 31.65], [2.33, 8.86, 31.55], [5.39, 8.85, 31.32], [0.44, 7.41, 29.7], [3.83, 9.95, 29.46], [3.03, 7.51, 29.29], [0.07, 0.45, 44.96], [8.41, 9.07, 45.21], [2.71, 0.24, 44.77], [6.71, 10.02, 43.19], [0.93, 10.09, 42.95], [1.64, 1.66, 42.77], [7.88, 8.68, 40.88], [8.55, 0.22, 40.7], [2.75, 0.24, 40.49], [6.79, 10.07, 38.92], [1.1, 1.26, 38.52], [0.65, 9.87, 38.39], [0.39, 0.66, 36.06], [8.72, 9.28, 35.93], [3.03, 0.46, 35.53], [7.07, 10.29, 33.96], [1.28, 10.31, 33.74], [1.93, 1.87, 33.57], [8.23, 8.93, 31.64], [0.11, 0.47, 31.51], [3.08, 0.54, 31.34], [7.31, 10.36, 29.57], [1.3, 1.32, 29.2], [1.25, 9.85, 29.31]], "largest_force_eV_per_A": 0.048}, "notes_on_the_results": {"warnings": ["The Fermi level has reached r²SCAN's own valence band, whose carriers hold it back, so the barriers are less sure. The edges are read just behind the relaxed atoms.", "A negative barrier's size isn't reliable, since the edges were corrected after the charge had settled, and the k-mesh misses the band's extremum. It means that there is little or no barrier, and that the other is about the gap."]}, "run_times": ["structure search with the learned potential PET-MAD and D3 (192 atoms): 142 s on 16 vCPUs (Intel Xeon).", "r²SCAN+rVV10 potentials and edges of a bulk crystal in our DFT code (6 atoms): 4 s on 16 vCPUs (AMD EPYC).", "HSE06 band edges of a bulk crystal in our DFT code (6 atoms): 20 s on 16 vCPUs (Intel Xeon).", "r²SCAN+rVV10 relaxation of a slab in our DFT code, 3 runs (96 to 192 atoms): 171 to 813 s each on 16 vCPUs (Intel Xeon).", "r²SCAN+rVV10 single point of a slab in our DFT code (192 atoms): 503 s on 60 vCPUs (Intel Xeon).", "r²SCAN+rVV10 single point of a slab in our DFT code, 2 runs (96 atoms): 189 to 319 s each on 16 vCPUs (Intel Xeon)."]}